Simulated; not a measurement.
{"property": "ideal tensile strength", "host": "Be", "host_structure": "hcp", "load": "tension along [1 0 -1 0]", "series": ["Ideal strengths of hcp Be", "The ideal strength of hcp crystals in tension along [1 0 -1 0]"], "definition": "The crystal is stretched along [1 0 -1 0], which is z, with its atoms and the other five stresses relaxed. The x axis is along [-1 2 -1 0]. The ideal strength is the first peak of the true stress against the engineering strain, along a path that keeps the cell's periodicity and the symmetry that the load leaves. It is an upper bound for a crystal with no defects, and real ones usually fail far below it.", "method": "r²SCAN, PBEsol and RPBE each relaxed the crystal and followed its own path, in VASP 6.6.1 (a patched build), in a cell of 2 atoms with 59,049 k-points and Methfessel–Paxton smearing of 0.4 eV. All values are from plane waves to 600 eV and the PAW dataset Be. Stresses were corrected for the basis's Pulay stress. An optimiser of ours relaxed whatever the load's symmetry leaves free, until what was left should change the stress by about 1% or 0.02 GPa, though a point, even the peak, can be some 6% high where the crystal is about to give way. The highest point was then nudged, within that symmetry, and relaxed again more tightly. A fall of under 2% or 0.12 GPa isn't counted as a peak. The peak is the highest calculated point, so its strain can be off by half a step, and its stress can be about 2% low. The runs had no spin. r²SCAN's path was tested near its highest stress, and further back if it was unstable there. The test took the phonons by finite displacements (Phonopy), at the 16 wavevectors of a supercell of 32 atoms with 729 k-points, and long waves in every direction from the elastic constants under that stress. It misses instabilities at other wavevectors, and any that has healed by that strain. Wavevectors are in the conventional cell's reciprocal vectors. There is no spin–orbit coupling, zero-point motion or temperature.", "known_errors": "On the cases calculated so far, the main method missed its check against published measurements, most of them taken from abstracts or at second hand: the limit in tension should be at least the strength of the best whiskers, nanowires and sheets, and was 2.4 times that at the median of 31 axes. But it was over 10% below in 5, mostly fcc metals along [1 1 0], whose measurements are themselves doubtful. Over all, the order was right in 84% of the pairs whose measurements differ by over 30%. In a sample of cases, a finer k-mesh with less smearing moved most peaks by under 1%, but several metals' by up to 7%. Where a curve pauses, the mesh can also decide whether that pause counts as the first peak, and so change the value severalfold. Single points in a second code, our DFT code, on the same structures gave most peak stresses within 2%, and all over 1 GPa within 6%. A metal's first slope is less certain than its peak. ", "peak_stress_GPa": {"r2SCAN": 32.7, "PBEsol": 31.7, "RPBE": 28.8}, "agreement": "The methods span 3.9 GPa, or 13% of their mean size.", "strain_at_the_peak_percent": {"r2SCAN": 20.0, "PBEsol": 20.0, "RPBE": 20.0}, "how_the_path_ends": {"r2SCAN, PBEsol and RPBE": "The stress passes through a smooth peak."}, "earlier_instability": "In r²SCAN no tested phonon or long wave is clearly unstable at a strain of 17.5%, where the stress is 99% of its highest.", "peak_stress_over_modulus_under_this_load_r2SCAN": 0.101, "unstrained_crystal": {"space_group": "P6_3/mmc (194)", "conventional_cell_to_which_the_indices_refer": {"r2SCAN": {"a_ang": 2.263, "c_ang": 3.57, "gamma": 120.0}, "PBEsol": {"a_ang": 2.258, "c_ang": 3.56, "gamma": 120.0}, "RPBE": {"a_ang": 2.283, "c_ang": 3.594, "gamma": 120.0}}, "modulus_under_this_load_from_the_elastic_constants_r2SCAN_GPa": 322, "the_same_from_a_parabola_through_the_path's_first_three_points_r2SCAN_GPa": 323, "structure_r2SCAN": {"cell_ang": [[-1.132, 0.0, 1.96], [2.263, 0.0, 0.0], [0.0, 3.57, 0.0]], "atoms_ang": ["Be 1.132 0.892 0.653", "Be 0.000 2.677 1.307"]}}, "path_r2SCAN": {"columns": ["strain_percent", "stress_GPa", "energy_meV_per_atom", "volume_change_percent", "strain_along_x_percent", "strain_along_y_percent", "the_Be–Be_bond_that_stretches_most_ang"], "rows": ["0.0 | -0.02 | 0.0 | 0.0 | 0.0 | 0.0 | 2.263", "1.0 | 3.14 | 0.8 | 0.9 | -0.1 | 0.0 | 2.28", "2.5 | 7.57 | 4.8 | 2.3 | -0.2 | -0.1 | 2.305", "5.0 | 14.3 | 18.4 | 4.7 | -0.2 | -0.2 | 2.348", "7.5 | 20.1 | 39.7 | 6.9 | -0.2 | -0.4 | 2.391", "10.0 | 25.1 | 67.5 | 9.3 | 0.0 | -0.6 | 2.435", "12.5 | 28.9 | 100.8 | 11.5 | 0.0 | -1.0 | 2.479", "15.0 | 31.1 | 137.6 | 13.6 | -0.1 | -1.2 | 2.522", "17.5 | 32.3 | 176.3 | 15.7 | -0.2 | -1.4 | 2.565", "20.0 | 32.7 | 215.8 | 17.5 | -0.5 | -1.6 | 2.607", "22.5 | 32.6 | 255.2 | 19.2 | -0.8 | -1.8 | 2.65", "25.0 | 32.1 | 294.1 | 21.1 | -1.1 | -2.0 | 2.693", "27.5 | 31.4 | 332.1 | 22.8 | -1.4 | -2.3 | 2.737"]}, "tests_of_stability_r2SCAN": {"columns": ["strain_percent", "lowest_phonon", "stiffness_of_the_softest_long_wave_GPa"], "rows": ["17.5 | 2.97 THz at q = (0.25, -0.5, 0) | 11.1"]}, "path_PBEsol_strain_percent_and_stress_GPa": "0.0 0.01; 1.0 3.05; 2.5 7.35; 5.0 13.8; 7.5 19.4; 10.0 24.1; 12.5 27.9; 15.0 30.3; 17.5 31.4; 20.0 31.7; 22.5 31.6; 25.0 31.0", "path_RPBE_strain_percent_and_stress_GPa": "0.0 -0.03; 1.0 2.87; 2.5 6.96; 5.0 13.1; 7.5 18.4; 10.0 22.8; 12.5 26.0; 15.0 27.8; 17.5 28.7; 20.0 28.8; 22.5 28.6; 25.0 27.9", "at_the_highest_stress_r2SCAN": {"space_group": "Cmcm (63)", "stresses_xx_yy_zz_yz_xz_xy_GPa_tension_positive": [-0.01, 0.0, 32.7, 0.0, 0.0, 0.0], "bonds_in_the_cell_with_their_lengths_unstrained_and_here_ang": ["4 Be–Be: 2.26 to 2.61", "2 Be–Be: 2.21 to 2.33", "4 Be–Be: 2.21 to 2.24", "2 Be–Be: 2.26 to 2.25"], "structure": {"cell_ang": [[-1.126, 0.0, 2.352], [2.251, 0.0, 0.0], [0.0, 3.513, 0.0]], "atoms_ang": ["Be 1.126 0.878 0.762", "Be 0.000 2.635 1.590"]}}, "run_times": ["r²SCAN relaxation of the crystal, in VASP (2 atoms): 192 s on 16 vCPUs (AMD EPYC).", "r²SCAN relaxations along the path, in VASP, 2 runs (2 atoms): 833 to 1,236 s each on 16 vCPUs (AMD EPYC, Intel Xeon).", "r²SCAN phonons and stiffness of the unstrained crystal, in VASP (36 atoms): 1,827 s on 32 vCPUs (AMD EPYC).", "r²SCAN phonons and stiffness of the strained crystal, in VASP (32 atoms): 2,026 s on 32 vCPUs (AMD EPYC).", "PBEsol relaxation of the crystal, in VASP (2 atoms): 51 s on 16 vCPUs (Intel Xeon).", "PBEsol relaxations along the path, in VASP (2 atoms): 717 s on 16 vCPUs (Intel Xeon).", "RPBE relaxation of the crystal, in VASP (2 atoms): 50 s on 16 vCPUs (AMD EPYC).", "RPBE relaxations along the path, in VASP (2 atoms): 832 s on 16 vCPUs (AMD EPYC)."]}